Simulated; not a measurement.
{"material": "C2/m Ni₃Sn₄(001) on P2₁/m ZrS₃(001)", "family": "metals on semiconductors and insulators", "design": {"substrate": "ZrS3", "film": "Ni3Sn4", "fit": 1}, "method": "One abrupt interface between two stoichiometric slabs in vacuum, at 0 K, with the film strained to the substrate. Indices are on the axes of each space group's standard setting. Each crystal was relaxed beforehand in r²SCAN+rVV10 in VASP. The learned potential PET-MAD ranked its faces and endings, and with D3 chose the arrangement, and but for magnetic metals and some other magnets set the film's thinning and inner displacements and each slab's far face, which DFT holds as they are. r²SCAN+rVV10 in our DFT code (PAW, 480 eV, dipole correction) relaxed up to 6 Å on each side of the interface, and the same atoms of each slab alone, for up to three pairs of endings. The values are those of the pair with the highest work of separation less the cost of its two cuts, which is the potential's less what the bare slabs gain in DFT. Band edges are those of the unstrained bulk crystals in HSE06, plus any spin–orbit shift from r²SCAN in VASP, lined up by the atoms' potentials in each slab's middle, and followed to the interface along any field there.", "check_against_measurements": {"summary": "The barriers were compared with published measurements on 249 pairs, whatever face was measured and with a pair's two barriers related by its measured gap, and were 0.45 eV off for electrons and 0.53 for holes (root mean square), with the largest misses on wide gaps. Their differences between two substrates under one metal beat predicting none, though for electrons only narrowly without the gaps of over 5 eV, but those between two metals on one substrate didn't: they were 0.44 eV off against 0.38, though 70% of those measured at 0.2 eV or more had the right sign. The works were compared with those of 62 pairs, mostly from liquid drops on ceramics or glass and then raised by 28% (the median by which the solid metals' calculated surface energies exceed their liquids' measured surface tensions), and were 0.76 J/m² too high on average, most of all on nitrides, SiC and diamond, and their differences were worse than predicting none (1.04 against 0.54 J/m²). The dipole is unchecked. Where two metals' barriers were calculated to differ by 0.65 eV or more, the measured difference was typically a third of that, so a ranking of metals is the calculation's, and may not hold in real contacts. The 25 electron barriers that were calculated at 0.6 eV or less, with 1.5 eV or more for holes, were 0.5 eV too low on average. About a fifth of the library was added after this comparison: most of its magnets, ordered alloys and semimetals, every crystal of over 24 atoms, and those with Pr, Nd or a noble gas. Eleven electron barriers with those metals, seven of them Cr's, were then 0.77 eV off, or 0.43 without Cr on BN, which was 2.2 eV too low. Three more were stopped unfinished.", "properties": {"electron barrier": {"bar": "missed, with an error in a change of substrate of 0.63 eV, against a bar of 0.40 and 1.31 for predicting no change", "least_change_taken_as_resolved": "0.65 eV"}, "hole barrier": {"bar": "missed, with an error in a change of substrate of 0.80 eV, against a bar of 0.40 and 1.71 for predicting no change", "least_change_taken_as_resolved": "0.8 eV"}}, "failed": {"a barrier's change between two metals on one substrate": "an error of 0.44 eV, against a bar of 0.40 and 0.38 for predicting no change", "work of separation": "an error in a change of 1.04 J/m², against a bar of 0.45 and 0.54 for predicting no change"}}, "known_limit": "Against measurements of liquid metals on crystals with a gap, this method's works of separation did worse than predicting no change. They are those of ideal, clean faces, and can be many times the measured ones, above all on diamond, SiC and nitrides.", "warnings": ["Nothing tests how far the two crystals would react in time, or whether this interface could be grown. Other faces, endings or oxygen contents can give very different values."], "caution": "Some of these results are doubtful; see the notes after them.", "substrate": {"formula": "ZrS3", "space_group": "P2_1/m", "lattice_lengths_A": [5.143, 3.637, 9.022], "face": "(001)", "cells_in_the_ending": 1, "outer_planes_before_relaxing": "S₂, Zr at 1.6 Å, S at 2.5 Å", "on_the_relaxed_bare_face": "each element's outermost atom lies at a depth of 0.0 Å for S and 1.6 Å for Zr", "hse06_gap_eV": 1.97, "r2scan_rvv10_gap_without_spin_orbit_coupling_eV": 1.43, "spin_orbit_coupling_included": true, "bare_ionisation_energy_eV": 6.6, "bare_electron_affinity_eV": 4.64}, "film": {"formula": "Ni3Sn4", "space_group": "C2/m", "lattice_lengths_A": [12.135, 4.041, 5.201], "face": "(001)", "cells_in_the_ending": 1, "outer_planes_before_relaxing": "NiSn, Sn at 0.7 Å, Ni at 1.7 Å, Sn at 2.6 Å", "on_the_relaxed_bare_face": "each element's outermost atom lies at a depth of 0.0 Å for Sn and 0.1 Å for Ni", "note": "The lattice lengths are the unstrained crystal's, and the bare levels the strained film's.", "bare_work_function_eV": 4.42}, "fit": "3 cells of Ni₃Sn₄(001) on 4 of ZrS₃(001), with [1-10] along [1-10], in 74.8 Å² and 159 atoms; the film is strained by +3.9% and −2.1% in the plane and −0.8% along its normal", "values": {"electron_barrier_eV": 0.33, "hole_barrier_eV": 1.63, "work_of_separation_J_per_m2": 0.73, "shortest_distance_across_A": 2.23, "interface_dipole_eV": -0.55}, "standard_errors": {}, "definitions": {"electron_barrier_eV": "The substrate's conduction edge less the Fermi level.", "hole_barrier_eV": "The Fermi level less the substrate's valence edge.", "work_of_separation_J_per_m2": "The energy to part the interface into two relaxed slabs, with the film still strained.", "shortest_distance_across_A": "The shortest distance between an atom of the substrate and one of the film.", "interface_dipole_eV": "How far joining raises the film's levels against the substrate's, from where a common vacuum level puts them."}, "search": ["the learned potential PET-MAD, with D3's dispersion, relaxed 32 placings, and has a work of separation of 0.84 J/m² for this one", "ZrS₃ ends, before relaxing and in one cell of its face, in S₂, Zr at 1.6 Å, S at 2.5 Å", "Ni₃Sn₄ ends, before relaxing and in one cell of its face, in NiSn, Sn at 0.7 Å, Ni at 1.7 Å, Sn at 2.6 Å"], "other_endings": [], "bonding": "shortest distance across 2.23 Å (Ni–S, the film's atom first); contacts within 1.17 times their covalent radii and 0.7 Å of both atoms' shortest: Ni–S 4.0 per nm² at 2.23–2.48 Å, Sn–S 2.7 per nm² at 2.64–2.66 Å", "structure": {"cell_A": [[3.637, 5.143, 0.0], [-10.91, 5.143, 0.0], [0.0, 0.0, 53.76]], "symbols": "S S Zr S S Zr S S S S Zr S S Zr S S S S Zr S S Zr S S S S Zr S S Zr S S S S Zr S S Zr S S S S Zr S S Zr S S S S Zr S S Zr S S S S Zr S S Zr S S S S Zr S S Zr S S S S Zr S S Zr S S S S Zr S S Zr S S S S Zr S S Zr S S Ni Sn Sn Ni Sn Sn Ni Ni Sn Sn Ni Sn Sn Ni Ni Sn Sn Ni Sn Sn Ni Ni Sn Sn Ni Sn Sn Ni Ni Sn Sn Ni Sn Sn Ni Ni Sn Sn Ni Sn Sn Ni Ni Sn Sn Ni Sn Sn Ni Ni Sn Sn Ni Sn Sn Ni Ni Sn Sn Ni Sn Sn Ni", "substrate_atoms": 96, "positions_from_the_learned_potential_A": [[-10.0, 5.06, 7.31], [-6.37, 7.12, 7.32], [-4.55, 6.09, 8.89], [-4.55, 8.66, 9.8], [-6.37, 6.08, 10.75], [-6.36, 8.66, 11.66], [-4.55, 7.62, 13.22], [-8.18, 4.54, 13.24], [-6.36, 6.23, 16.26], [-6.36, 8.29, 16.28], [-4.55, 7.25, 17.84], [-8.18, 4.68, 18.74], [-6.36, 7.25, 19.71], [-6.36, 9.82, 20.61], [-4.55, 8.78, 22.17], [-4.55, 5.7, 22.19], [-6.36, 7.39, 25.21], [-6.36, 9.46, 25.23], [-4.55, 8.42, 26.79], [-4.6, 5.87, 27.77], [-6.39, 8.4, 28.68], [-6.35, 5.89, 29.73], [-8.11, 4.42, 31.01], [-4.35, 7.43, 31.15], [-6.36, 5.06, 7.31], [-2.73, 7.12, 7.32], [-0.91, 6.09, 8.89], [-4.55, 3.52, 9.8], [-2.73, 6.08, 10.75], [-6.36, 3.52, 11.66], [-4.55, 2.47, 13.22], [-4.55, 4.54, 13.24], [-2.73, 6.23, 16.26], [-6.36, 3.15, 16.28], [-0.91, 7.25, 17.84], [-4.55, 4.68, 18.74], [-2.73, 7.25, 19.71], [-6.36, 4.68, 20.61], [-4.55, 3.64, 22.17], [-0.91, 5.7, 22.19], [-2.73, 7.39, 25.21], [-6.36, 4.31, 25.23], [-4.55, 3.27, 26.79], [-0.97, 5.84, 27.69], [-6.33, 3.3, 28.63], [-2.77, 5.92, 29.58], [-4.51, 4.61, 31.08], [-0.83, 6.98, 31.0], [0.91, 5.06, 7.31], [0.9, 1.98, 7.32], [-8.18, 6.09, 8.89], [-8.18, 8.66, 9.8], [-10.0, 6.08, 10.75], [0.91, 3.52, 11.66], [-8.18, 7.62, 13.22], [2.73, 4.54, 13.24], [-10.0, 6.23, 16.26], [0.91, 3.15, 16.28], [-8.18, 7.25, 17.84], [2.73, 4.68, 18.74], [0.91, 2.11, 19.71], [0.91, 4.68, 20.61], [-8.18, 8.78, 22.17], [-8.18, 5.7, 22.19], [0.91, 2.25, 25.21], [0.91, 4.31, 25.23], [-8.18, 8.42, 26.79], [-8.12, 5.84, 27.77], [0.89, 3.25, 28.66], [-9.93, 5.79, 29.59], [2.68, 4.74, 31.04], [-8.39, 7.01, 31.34], [-2.73, 5.06, 7.31], [-2.73, 1.98, 7.32], [-0.91, 0.95, 8.89], [-0.91, 3.52, 9.8], [0.91, 6.08, 10.75], [-2.73, 3.52, 11.66], [-0.91, 2.47, 13.22], [-0.91, 4.54, 13.24], [0.91, 6.23, 16.26], [-2.73, 3.15, 16.28], [-0.91, 2.11, 17.84], [-0.91, 4.68, 18.74], [-2.73, 2.11, 19.71], [-2.73, 4.68, 20.61], [-0.91, 3.64, 22.17], [-0.91, 0.56, 22.19], [-2.73, 2.25, 25.21], [-2.73, 4.31, 25.23], [-0.91, 3.27, 26.79], [-0.86, 0.69, 27.7], [-2.72, 3.27, 28.64], [0.88, 5.8, 29.44], [-0.94, 4.86, 31.23], [-1.0, 1.71, 31.0], [-4.75, 7.18, 46.36], [-8.32, 4.66, 46.45], [-4.8, 4.57, 46.01], [-6.67, 3.25, 44.95], [-4.96, 7.03, 43.93], [-7.55, 5.2, 43.43], [-5.0, 4.43, 43.26], [-5.91, 6.36, 41.64], [-5.76, 9.04, 41.51], [-5.94, 3.77, 40.91], [-4.18, 7.56, 39.96], [-6.06, 6.22, 39.01], [-8.65, 4.38, 38.42], [-6.08, 3.62, 38.29], [-6.99, 5.53, 36.69], [-4.45, 4.76, 36.53], [-3.41, 8.04, 35.95], [-5.33, 6.7, 34.98], [-7.09, 5.27, 34.01], [-6.11, 8.82, 33.57], [-3.68, 7.8, 33.38], [0.1, 0.32, 46.36], [0.17, 2.94, 46.45], [-7.22, 8.0, 46.01], [-9.1, 6.68, 44.95], [-0.11, 0.17, 43.93], [0.93, 3.48, 43.43], [-7.43, 7.86, 43.26], [2.58, 4.65, 41.64], [-0.92, 2.18, 41.51], [-8.36, 7.19, 40.91], [-10.24, 5.85, 39.96], [2.43, 4.51, 39.01], [-0.17, 2.67, 38.42], [-8.51, 7.05, 38.29], [1.5, 3.87, 36.67], [-6.84, 8.24, 36.53], [-9.37, 6.45, 35.92], [3.26, 5.14, 34.95], [1.35, 3.89, 34.0], [-1.07, 2.02, 33.62], [-9.35, 6.48, 33.36], [-2.33, 3.75, 46.36], [-2.25, 6.37, 46.45], [-2.37, 1.15, 46.01], [-0.61, 4.96, 44.95], [-2.54, 3.6, 43.93], [-1.49, 6.91, 43.43], [1.06, 6.14, 43.26], [-3.48, 2.94, 41.64], [-3.34, 5.61, 41.51], [0.12, 5.48, 40.91], [-1.75, 4.14, 39.96], [-3.63, 2.79, 39.01], [-2.59, 6.09, 38.42], [-0.02, 5.34, 38.29], [-0.94, 7.26, 36.67], [-2.02, 1.38, 36.54], [-0.97, 4.7, 35.95], [-2.89, 3.31, 34.93], [-1.17, 7.17, 33.96], [-3.73, 5.24, 33.48], [-1.13, 4.59, 33.41]], "relaxed_positions_A": [[-10.0, 5.06, 7.31], [-6.37, 7.12, 7.32], [-4.55, 6.09, 8.89], [-4.55, 8.66, 9.8], [-6.37, 6.08, 10.75], [-6.36, 8.66, 11.66], [-4.55, 7.62, 13.22], [-8.18, 4.54, 13.24], [-6.36, 6.23, 16.26], [-6.36, 8.29, 16.28], [-4.55, 7.25, 17.84], [-8.18, 4.68, 18.74], [-6.36, 7.25, 19.71], [-6.36, 9.82, 20.61], [-4.55, 8.78, 22.17], [-4.55, 5.7, 22.19], [-6.36, 7.39, 25.21], [-6.36, 9.46, 25.23], [-4.55, 8.42, 26.79], [-4.6, 5.87, 27.75], [-6.39, 8.39, 28.67], [-6.37, 5.88, 29.72], [-8.12, 4.41, 30.96], [-4.41, 7.4, 31.08], [-6.36, 5.06, 7.31], [-2.73, 7.12, 7.32], [-0.91, 6.09, 8.89], [-4.55, 3.52, 9.8], [-2.73, 6.08, 10.75], [-6.36, 3.52, 11.66], [-4.55, 2.47, 13.22], [-4.55, 4.54, 13.24], [-2.73, 6.23, 16.26], [-6.36, 3.15, 16.28], [-0.91, 7.25, 17.84], [-4.55, 4.68, 18.74], [-2.73, 7.25, 19.71], [-6.36, 4.68, 20.61], [-4.55, 3.64, 22.17], [-0.91, 5.7, 22.19], [-2.73, 7.39, 25.21], [-6.36, 4.31, 25.23], [-4.55, 3.27, 26.79], [-0.97, 5.84, 27.67], [-6.34, 3.31, 28.63], [-2.77, 5.91, 29.58], [-4.51, 4.63, 31.08], [-0.85, 6.97, 30.99], [0.91, 5.06, 7.31], [0.9, 1.98, 7.32], [-8.18, 6.09, 8.89], [-8.18, 8.66, 9.8], [-10.0, 6.08, 10.75], [0.91, 3.52, 11.66], [-8.18, 7.62, 13.22], [2.73, 4.54, 13.24], [-10.0, 6.23, 16.26], [0.91, 3.15, 16.28], [-8.18, 7.25, 17.84], [2.73, 4.68, 18.74], [0.91, 2.11, 19.71], [0.91, 4.68, 20.61], [-8.18, 8.78, 22.17], [-8.18, 5.7, 22.19], [0.91, 2.25, 25.21], [0.91, 4.31, 25.23], [-8.18, 8.42, 26.79], [-8.15, 5.84, 27.75], [0.89, 3.24, 28.65], [-9.95, 5.77, 29.61], [2.65, 4.7, 31.05], [-8.35, 7.02, 31.29], [-2.73, 5.06, 7.31], [-2.73, 1.98, 7.32], [-0.91, 0.95, 8.89], [-0.91, 3.52, 9.8], [0.91, 6.08, 10.75], [-2.73, 3.52, 11.66], [-0.91, 2.47, 13.22], [-0.91, 4.54, 13.24], [0.91, 6.23, 16.26], [-2.73, 3.15, 16.28], [-0.91, 2.11, 17.84], [-0.91, 4.68, 18.74], [-2.73, 2.11, 19.71], [-2.73, 4.68, 20.61], [-0.91, 3.64, 22.17], [-0.91, 0.56, 22.19], [-2.73, 2.25, 25.21], [-2.73, 4.31, 25.23], [-0.91, 3.27, 26.79], [-0.88, 0.69, 27.7], [-2.72, 3.27, 28.64], [0.86, 5.78, 29.46], [-0.97, 4.85, 31.23], [-1.0, 1.69, 31.02], [-4.71, 7.21, 46.41], [-8.27, 4.69, 46.49], [-4.75, 4.61, 46.06], [-6.63, 3.28, 45.0], [-4.92, 7.06, 43.97], [-7.51, 5.23, 43.48], [-4.96, 4.46, 43.3], [-5.87, 6.4, 41.69], [-5.72, 9.07, 41.56], [-5.89, 3.8, 40.96], [-4.13, 7.6, 40.01], [-6.02, 6.25, 39.06], [-8.61, 4.41, 38.46], [-6.04, 3.66, 38.33], [-6.94, 5.58, 36.71], [-4.41, 4.81, 36.59], [-3.35, 8.1, 35.98], [-5.29, 6.75, 35.03], [-7.07, 5.34, 34.03], [-6.04, 8.89, 33.65], [-3.68, 7.84, 33.41], [0.14, 0.35, 46.41], [0.21, 2.98, 46.49], [-7.18, 8.04, 46.06], [-9.05, 6.71, 45.0], [-0.07, 0.2, 43.97], [0.98, 3.52, 43.48], [-7.38, 7.89, 43.3], [2.62, 4.68, 41.69], [-0.87, 2.21, 41.56], [-8.32, 7.23, 40.96], [-10.2, 5.88, 40.01], [2.47, 4.54, 39.06], [-0.12, 2.7, 38.46], [-8.46, 7.09, 38.33], [1.56, 3.92, 36.7], [-6.8, 8.27, 36.6], [-9.32, 6.51, 35.94], [3.28, 5.17, 35.01], [1.36, 3.91, 34.0], [-1.06, 2.05, 33.66], [-9.36, 6.48, 33.38], [-2.28, 3.78, 46.41], [-2.21, 6.41, 46.49], [-2.33, 1.18, 46.06], [-0.57, 5.0, 45.0], [-2.49, 3.63, 43.97], [-1.45, 6.94, 43.48], [1.1, 6.18, 43.3], [-3.44, 2.97, 41.69], [-3.3, 5.64, 41.56], [0.17, 5.51, 40.96], [-1.71, 4.17, 40.01], [-3.59, 2.83, 39.06], [-2.55, 6.13, 38.46], [0.02, 5.37, 38.33], [-0.89, 7.31, 36.69], [-1.98, 1.42, 36.6], [-0.92, 4.74, 35.98], [-2.86, 3.34, 34.99], [-1.15, 7.19, 33.99], [-3.72, 5.26, 33.52], [-1.16, 4.6, 33.44]], "largest_force_eV_per_A": 0.014}, "notes_on_the_results": {"warnings": ["The crystals have begun to react or mix, and the values include that. These atoms have lost at least half of their shortest bonds to their own crystal, and are bonded to the other: 1 S of ZrS₃ (from S to Sn)."]}, "run_times": ["structure search with the learned potential PET-MAD and D3 (159 atoms): 326 s on 16 vCPUs (AMD EPYC).", "r²SCAN+rVV10 potentials and edges of a bulk crystal in our DFT code (8 atoms): 8 s on 16 vCPUs (AMD EPYC).", "HSE06 band edges of a bulk crystal in our DFT code (8 atoms): 9 s on 16 vCPUs (AMD EPYC).", "r²SCAN+rVV10 relaxation of a slab in our DFT code, 3 runs (63 to 159 atoms): 97 to 937 s each on 16 vCPUs (AMD EPYC, Intel Xeon).", "r²SCAN+rVV10 single point of a slab in our DFT code (159 atoms): 452 s on 60 vCPUs (Intel Xeon).", "r²SCAN+rVV10 single point of a slab in our DFT code, 2 runs (63 to 96 atoms): 108 to 136 s each on 16 vCPUs (AMD EPYC)."]}